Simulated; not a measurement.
{"material": "Pmc2₁ ScAlN₂(100) [wurtzite (11-20)] on Fdd2 Sr₃As₄(010)", "family": "junctions of semiconductors and insulators", "design": {"substrate": "Sr3As4", "film": "ScAlN2", "fit": 1}, "method": "One abrupt interface between two stoichiometric slabs in vacuum, at 0 K, with the film strained to the substrate. Indices are on the axes of each space group's standard setting. Each crystal was relaxed beforehand in r²SCAN+rVV10 in VASP. The learned potential PET-MAD ranked its faces and endings, and with D3 chose the arrangement, and but for magnetic metals and some other magnets set the film's thinning and inner displacements and each slab's far face, which DFT holds as they are. r²SCAN+rVV10 in our DFT code (PAW, 480 eV, dipole correction) relaxed up to 6 Å on each side of the interface, and the same atoms of each slab alone, for up to three pairs of endings. The values are those of the pair with the highest work of separation less the cost of its two cuts, which is the potential's less what the bare slabs gain in DFT. Band edges are those of the unstrained bulk crystals in HSE06, plus any spin–orbit shift from r²SCAN in VASP, lined up by the atoms' potentials in each slab's middle, and followed to the interface along any field there.", "check_against_measurements": {"summary": "The valence offsets were compared with published measurements on 103 pairs, whatever face was measured, and the conduction offsets on 40, many of them derived from measured gaps. They were 0.91 and 0.93 eV off (root mean square). Half of the valence offsets were within 0.38 eV, but 19 missed by over 1 eV, and the worst by 3.9 eV. Sorted afterwards, those with a face that is said to be made neutral by a partly filled plane, or with a warning of a field, did no better than predicting no change, and those with a gap of over 6 eV were about 1.2 eV off. The work and the dipole are unchecked. About a fifth of the library was added after this comparison: most of its magnets, ordered alloys and semimetals, every crystal of over 24 atoms, and those with Pr, Nd or a noble gas.", "properties": {"valence offset": {"bar": "missed, with a mean error in a change of 0.92 eV, against a bar of 0.35 and 1.76 for predicting no change", "least_change_taken_as_resolved": "0.95 eV"}, "conduction offset": {"bar": "missed, with a mean error in a change of 0.70 eV, against a bar of 0.35 and 1.42 for predicting no change", "least_change_taken_as_resolved": "0.95 eV"}}}, "known_limit": "Our DFT code often warns that a k-mesh, which is shifted off Γ, lacks the crystal's symmetry. For 107 bulk crystals with that warning, the HSE06 gaps were within 0.1 eV of VASP's. Its effect on the slabs is untested.", "warnings": ["Under this face, ScAlN₂'s ordered cell has planes with unlike shares of Sc and Al, where a random alloy's are alike. So its bare levels and the values belong to this ordering and ending, and needn't be the alloy's.", "ScAlN₂ is a small ordered cell, which stands for a crystal whose mixed atoms are usually disordered. Its gap and band edges may differ from a random one's by a few tenths of an eV.", "Nothing tests how far the two crystals would react in time, or whether this interface could be grown. Other faces, endings or oxygen contents can give very different values."], "substrate": {"formula": "Sr3As4", "space_group": "Fdd2", "lattice_lengths_A": [14.872, 17.891, 5.984], "face": "(010)", "cells_in_the_ending": 1, "outer_planes_before_relaxing": "SrAs, SrAs₂ at 1.5 Å, SrAs at 2.9 Å", "on_the_relaxed_bare_face": "each element's outermost atom lies at a depth of 0.0 Å for As and 0.1 Å for Sr", "hse06_gap_eV": 1.13, "r2scan_rvv10_gap_without_spin_orbit_coupling_eV": 0.83, "spin_orbit_coupling_included": true, "bare_ionisation_energy_eV": 3.79, "bare_electron_affinity_eV": 2.66}, "film": {"formula": "ScAlN2", "space_group": "Pmc2_1", "lattice_lengths_A": [3.322, 5.916, 4.934], "face": "(100)", "cells_in_the_ending": 1, "outer_planes_before_relaxing": "Al₂N₂, Sc₂N₂ at 1.7 Å", "on_the_relaxed_bare_face": "each element's outermost atom lies at a depth of 0.0 Å for N, 0.3 Å for Al and 1.6 Å for Sc", "note": "The lattice lengths are the unstrained crystal's, and the bare levels the strained film's.", "hse06_gap_eV": 4.21, "r2scan_rvv10_gap_without_spin_orbit_coupling_eV": 3.37, "spin_orbit_coupling_included": false, "bare_ionisation_energy_eV": 6.84, "bare_electron_affinity_eV": 2.63}, "fit": "3 cells of ScAlN₂(100) on 2 of Sr₃As₄(010), with [010] along [001], in 89.0 Å² and 214 atoms; the film is strained by +1.1% and +0.5% in the plane and −0.6% along its normal", "values": {"valence_offset_eV": -2.24, "conduction_offset_eV": 0.84, "work_of_separation_J_per_m2": 0.94, "shortest_distance_across_A": 2.47, "interface_dipole_eV": 0.81, "alignment": "straddling (type I), with the lower conduction edge in Sr₃As₄ and the higher valence edge in Sr₃As₄"}, "standard_errors": {}, "definitions": {"valence_offset_eV": "The film's valence edge less the substrate's.", "conduction_offset_eV": "The film's conduction edge less the substrate's.", "work_of_separation_J_per_m2": "The energy to part the interface into two relaxed slabs, with the film still strained.", "shortest_distance_across_A": "The shortest distance between an atom of the substrate and one of the film.", "interface_dipole_eV": "How far joining raises the film's levels against the substrate's, from where a common vacuum level puts them."}, "search": ["the learned potential PET-MAD, with D3's dispersion, relaxed 32 placings of 2 pairs of endings, and has a work of separation of 0.98 J/m² for this one", "Sr₃As₄ ends, before relaxing and in one cell of its face, in SrAs, SrAs₂ at 1.5 Å, SrAs at 2.9 Å", "ScAlN₂ ends, before relaxing and in one cell of its face, in Al₂N₂, Sc₂N₂ at 1.7 Å", "ScAlN₂'s indices are on its ordered cell's axes, and its (100) is the (11-20) face of its parent wurtzite"], "other_endings": ["in the same DFT with ScAlN₂ ending in Sc₂N₂, Al₂N₂ at 1.7 Å, which ranks 0.06 J/m² behind: valence offset −0.10 eV, conduction offset +2.98 eV, dipole +0.05 eV and work of separation 0.88 J/m², with a bare ionisation energy of 3.94 eV for ScAlN₂ and N–Sr nearest across (its joined cell's furthest atom, of N, moved 0.50 Å; less sure, for states deep in a bare slab's gap)"], "bonding": "shortest distance across 2.47 Å (N–Sr, the film's atom first); contacts within 1.17 times their covalent radii and 0.7 Å of both atoms' shortest: N–Sr 3.4 per nm² at 2.47–2.87 Å, Al–As 2.2 per nm² at 2.52–2.54 Å, Al–Sr 1.1 per nm² at 3.47 Å", "structure": {"cell_A": [[5.984, 0.0, 0.0], [0.0, 14.872, 0.0], [0.0, 0.0, 56.0]], "symbols": "Sr As As Sr As As Sr Sr As As Sr As As Sr Sr As As Sr As As Sr Sr As As Sr As As Sr Sr As As Sr As As Sr Sr As As Sr As As Sr Sr As As Sr As As Sr Sr As As Sr As As Sr Sr As As Sr As As Sr Sr As As Sr As As Sr Sc Sc N N Al Al N N Sc Sc N N Al Al N N Sc Sc N N Al Al N N Sc Sc N N Al Al N N Sc Sc N N Al Al N N Sc Sc N N Al Al N N Sc Sc N N Al Al N N Sc Sc N N Al Al N N Sc Sc N N Al Al N N Sc Sc N N Al Al N N Sc Sc N N Al Al N N Sc Sc N N Al Al N N Sc Sc N N Al Al N N Sc Sc N N Al Al N N Sc Sc N N Al Al N N Sc Sc N N Al Al N N Sc Sc N N Al Al N N Sc Sc N N Al Al N N", "substrate_atoms": 70, "positions_from_the_learned_potential_A": [[1.48, 3.94, 7.61], [4.45, 4.97, 7.51], [2.95, 1.29, 8.73], [0.0, 14.81, 9.08], [5.95, 6.24, 9.0], [1.41, 2.44, 10.34], [4.38, 3.7, 10.42], [2.82, 0.04, 11.93], [2.87, 6.13, 12.0], [4.5, 2.44, 13.36], [1.5, 3.72, 13.41], [4.5, 5.0, 13.45], [2.88, 1.28, 14.83], [2.84, 7.4, 14.89], [4.34, 3.69, 16.4], [1.39, 4.99, 16.45], [0.01, 1.28, 17.84], [3.0, 0.0, 17.88], [3.01, 6.16, 17.92], [4.38, 2.44, 19.31], [1.35, 3.75, 19.36], [5.83, 0.03, 20.87], [5.87, 6.16, 20.93], [1.51, 2.44, 22.31], [4.5, 3.72, 22.35], [1.51, 5.0, 22.39], [5.92, 1.28, 23.79], [5.79, 7.39, 23.82], [1.41, 3.66, 25.27], [4.4, 4.93, 25.28], [3.18, 0.96, 26.96], [0.15, 14.63, 27.63], [5.88, 6.01, 26.93], [1.68, 2.56, 28.07], [4.62, 3.41, 28.12], [4.48, 11.37, 7.61], [1.46, 12.41, 7.51], [5.94, 8.73, 8.73], [2.99, 7.37, 9.08], [2.96, 13.68, 9.0], [4.4, 9.88, 10.34], [1.38, 11.14, 10.42], [5.81, 7.48, 11.93], [5.86, 13.56, 12.0], [1.51, 9.88, 13.36], [4.5, 11.15, 13.41], [1.51, 12.43, 13.45], [5.87, 8.71, 14.83], [5.83, 14.84, 14.89], [1.35, 11.12, 16.4], [4.38, 12.43, 16.45], [3.01, 8.71, 17.84], [0.01, 7.44, 17.88], [0.01, 13.59, 17.92], [1.39, 9.88, 19.31], [4.34, 11.19, 19.36], [2.84, 7.47, 20.87], [2.88, 13.59, 20.93], [4.5, 9.88, 22.31], [1.5, 11.15, 22.35], [4.5, 12.43, 22.39], [2.85, 8.74, 23.76], [2.85, 14.83, 23.95], [4.33, 11.17, 25.33], [1.31, 12.52, 25.45], [5.87, 8.48, 26.78], [2.91, 7.27, 26.68], [2.95, 13.38, 27.14], [4.24, 9.72, 28.07], [1.37, 10.76, 28.09], [1.99, 0.45, 48.48], [4.01, 12.84, 48.49], [2.02, 12.46, 48.34], [3.98, 0.06, 48.34], [0.98, 12.92, 46.82], [5.01, 10.44, 46.82], [0.84, 14.82, 46.86], [5.15, 12.34, 46.87], [1.95, 0.46, 45.17], [4.04, 12.85, 45.18], [1.9, 12.54, 45.14], [4.09, 0.15, 45.14], [0.95, 12.95, 43.52], [5.04, 10.48, 43.52], [0.84, 14.83, 43.52], [5.15, 12.37, 43.52], [1.95, 0.47, 41.87], [4.04, 12.87, 41.87], [1.9, 12.54, 41.87], [4.08, 0.17, 41.87], [0.95, 12.95, 40.22], [5.04, 10.48, 40.22], [0.84, 14.83, 40.22], [5.15, 12.37, 40.22], [1.95, 0.47, 38.57], [4.04, 12.87, 38.57], [1.9, 12.54, 38.57], [4.08, 0.17, 38.57], [0.95, 12.95, 36.92], [5.04, 10.48, 36.92], [0.84, 14.83, 36.92], [5.15, 12.37, 36.92], [1.95, 0.47, 35.26], [4.04, 12.87, 35.27], [1.9, 12.54, 35.26], [4.08, 0.17, 35.26], [0.95, 12.96, 33.67], [5.04, 10.48, 33.63], [0.85, 14.85, 33.57], [5.15, 12.37, 33.58], [2.01, 0.46, 31.91], [4.04, 12.77, 31.87], [1.92, 12.54, 32.02], [4.09, 0.07, 32.04], [0.74, 13.04, 30.71], [5.11, 10.44, 30.38], [0.81, 14.79, 30.27], [5.19, 12.28, 30.22], [1.99, 5.4, 48.48], [4.01, 2.93, 48.49], [2.02, 2.54, 48.34], [3.98, 5.02, 48.34], [0.98, 3.0, 46.82], [5.01, 0.52, 46.82], [0.84, 4.91, 46.86], [5.15, 2.43, 46.87], [1.95, 5.42, 45.17], [4.04, 2.94, 45.18], [1.9, 2.62, 45.14], [4.09, 5.11, 45.14], [0.95, 3.04, 43.52], [5.04, 0.57, 43.52], [0.84, 4.92, 43.52], [5.15, 2.46, 43.52], [1.95, 5.43, 41.87], [4.04, 2.95, 41.87], [1.9, 2.63, 41.87], [4.08, 5.13, 41.87], [0.95, 3.04, 40.22], [5.04, 0.57, 40.22], [0.84, 4.92, 40.22], [5.15, 2.46, 40.22], [1.95, 5.43, 38.57], [4.04, 2.95, 38.57], [1.9, 2.63, 38.57], [4.08, 5.13, 38.57], [0.95, 3.04, 36.92], [5.04, 0.57, 36.92], [0.84, 4.92, 36.92], [5.15, 2.46, 36.92], [1.95, 5.43, 35.26], [4.04, 2.95, 35.27], [1.9, 2.63, 35.26], [4.08, 5.13, 35.26], [0.95, 3.03, 33.64], [5.04, 0.55, 33.67], [0.84, 4.92, 33.58], [5.15, 2.43, 33.59], [1.97, 5.41, 31.91], [4.02, 2.98, 31.95], [1.91, 2.59, 32.0], [4.08, 5.1, 32.03], [0.91, 3.02, 30.45], [5.23, 0.66, 30.74], [0.83, 4.85, 30.31], [5.13, 2.4, 30.33], [1.99, 10.36, 48.48], [4.01, 7.88, 48.49], [2.02, 7.5, 48.34], [3.98, 9.98, 48.34], [0.98, 7.96, 46.82], [5.01, 5.48, 46.82], [0.84, 9.86, 46.86], [5.15, 7.38, 46.87], [1.95, 10.37, 45.17], [4.04, 7.9, 45.18], [1.9, 7.58, 45.14], [4.09, 10.07, 45.14], [0.95, 7.99, 43.52], [5.04, 5.52, 43.52], [0.84, 9.88, 43.52], [5.15, 7.41, 43.52], [1.95, 10.38, 41.87], [4.04, 7.91, 41.87], [1.9, 7.59, 41.87], [4.08, 10.08, 41.87], [0.95, 7.99, 40.22], [5.04, 5.52, 40.22], [0.84, 9.88, 40.22], [5.15, 7.41, 40.22], [1.95, 10.38, 38.57], [4.04, 7.91, 38.57], [1.9, 7.59, 38.57], [4.08, 10.08, 38.57], [0.95, 7.99, 36.92], [5.04, 5.52, 36.92], [0.84, 9.88, 36.92], [5.15, 7.41, 36.92], [1.95, 10.38, 35.26], [4.04, 7.91, 35.27], [1.9, 7.59, 35.26], [4.08, 10.08, 35.26], [0.94, 7.99, 33.67], [5.04, 5.53, 33.67], [0.84, 9.88, 33.6], [5.14, 7.42, 33.6], [1.96, 10.4, 31.95], [3.99, 7.94, 31.95], [1.88, 7.56, 32.02], [4.09, 10.1, 31.97], [0.74, 8.09, 30.67], [5.28, 5.65, 30.73], [0.89, 9.84, 30.31], [5.12, 7.39, 30.39]], "relaxed_positions_A": [[1.48, 3.94, 7.61], [4.45, 4.97, 7.51], [2.95, 1.29, 8.73], [0.0, 14.81, 9.08], [5.95, 6.24, 9.0], [1.41, 2.44, 10.34], [4.38, 3.7, 10.42], [2.82, 0.04, 11.93], [2.87, 6.13, 12.0], [4.5, 2.44, 13.36], [1.5, 3.72, 13.41], [4.5, 5.0, 13.45], [2.88, 1.28, 14.83], [2.84, 7.4, 14.89], [4.34, 3.69, 16.4], [1.39, 4.99, 16.45], [0.01, 1.28, 17.84], [3.0, 0.0, 17.88], [3.01, 6.16, 17.92], [4.38, 2.44, 19.31], [1.35, 3.75, 19.36], [5.83, 0.03, 20.87], [5.87, 6.16, 20.93], [1.51, 2.44, 22.31], [4.5, 3.72, 22.35], [1.51, 5.0, 22.39], [5.92, 1.26, 23.8], [5.8, 7.38, 23.81], [1.4, 3.66, 25.26], [4.39, 4.93, 25.28], [3.2, 0.91, 27.01], [0.2, 14.66, 27.47], [5.88, 6.01, 26.95], [1.68, 2.56, 28.07], [4.61, 3.4, 28.09], [4.48, 11.37, 7.61], [1.46, 12.41, 7.51], [5.94, 8.73, 8.73], [2.99, 7.37, 9.08], [2.96, 13.68, 9.0], [4.4, 9.88, 10.34], [1.38, 11.14, 10.42], [5.81, 7.48, 11.93], [5.86, 13.56, 12.0], [1.51, 9.88, 13.36], [4.5, 11.15, 13.41], [1.51, 12.43, 13.45], [5.87, 8.71, 14.83], [5.83, 14.84, 14.89], [1.35, 11.12, 16.4], [4.38, 12.43, 16.45], [3.01, 8.71, 17.84], [0.01, 7.44, 17.88], [0.01, 13.59, 17.92], [1.39, 9.88, 19.31], [4.34, 11.19, 19.36], [2.84, 7.47, 20.87], [2.88, 13.59, 20.93], [4.5, 9.88, 22.31], [1.5, 11.15, 22.35], [4.5, 12.43, 22.39], [2.86, 8.72, 23.76], [2.85, 14.83, 23.94], [4.36, 11.14, 25.3], [1.4, 12.49, 25.46], [5.85, 8.46, 26.79], [2.92, 7.3, 26.65], [2.99, 13.32, 27.24], [4.21, 9.76, 28.08], [1.32, 10.75, 28.07], [1.98, 0.46, 48.49], [4.0, 12.86, 48.5], [2.01, 12.47, 48.35], [3.97, 0.08, 48.35], [0.97, 12.93, 46.83], [5.0, 10.45, 46.83], [0.83, 14.84, 46.87], [5.15, 12.36, 46.87], [1.94, 0.47, 45.18], [4.03, 12.87, 45.18], [1.89, 12.55, 45.15], [4.08, 0.17, 45.15], [0.94, 12.97, 43.53], [5.03, 10.5, 43.53], [0.83, 14.85, 43.53], [5.14, 12.39, 43.53], [1.94, 0.48, 41.88], [4.03, 12.88, 41.88], [1.89, 12.56, 41.88], [4.08, 0.19, 41.88], [0.94, 12.97, 40.23], [5.03, 10.5, 40.23], [0.83, 14.85, 40.23], [5.14, 12.39, 40.23], [1.94, 0.48, 38.57], [4.03, 12.88, 38.58], [1.89, 12.56, 38.57], [4.08, 0.19, 38.58], [0.94, 12.97, 36.92], [5.03, 10.5, 36.92], [0.83, 14.85, 36.92], [5.14, 12.39, 36.92], [1.94, 0.48, 35.27], [4.03, 12.88, 35.27], [1.89, 12.56, 35.27], [4.08, 0.19, 35.27], [0.94, 12.99, 33.66], [5.03, 10.51, 33.63], [0.85, 14.87, 33.59], [5.14, 12.4, 33.6], [1.98, 0.48, 31.9], [4.03, 12.8, 31.87], [1.9, 12.57, 32.02], [4.08, 0.11, 32.03], [0.74, 13.06, 30.67], [5.08, 10.45, 30.36], [0.79, 14.82, 30.27], [5.18, 12.3, 30.25], [1.98, 5.42, 48.49], [4.0, 2.94, 48.5], [2.01, 2.56, 48.35], [3.97, 5.04, 48.35], [0.97, 3.02, 46.83], [5.0, 0.54, 46.83], [0.83, 4.92, 46.87], [5.15, 2.44, 46.87], [1.94, 5.43, 45.18], [4.03, 2.95, 45.18], [1.89, 2.64, 45.15], [4.08, 5.12, 45.15], [0.94, 3.05, 43.53], [5.03, 0.58, 43.53], [0.83, 4.93, 43.53], [5.14, 2.47, 43.53], [1.94, 5.44, 41.88], [4.03, 2.97, 41.88], [1.89, 2.65, 41.88], [4.08, 5.14, 41.88], [0.94, 3.05, 40.23], [5.03, 0.58, 40.23], [0.83, 4.93, 40.23], [5.14, 2.47, 40.23], [1.94, 5.44, 38.57], [4.03, 2.97, 38.58], [1.89, 2.65, 38.57], [4.08, 5.14, 38.58], [0.94, 3.05, 36.92], [5.03, 0.58, 36.92], [0.83, 4.93, 36.92], [5.14, 2.47, 36.92], [1.94, 5.44, 35.27], [4.03, 2.97, 35.27], [1.89, 2.65, 35.27], [4.08, 5.14, 35.27], [0.93, 3.05, 33.63], [5.04, 0.57, 33.66], [0.83, 4.95, 33.61], [5.13, 2.46, 33.62], [1.97, 5.41, 31.93], [4.01, 2.98, 31.96], [1.9, 2.61, 32.01], [4.08, 5.11, 32.04], [0.92, 3.04, 30.42], [5.18, 0.68, 30.67], [0.84, 4.87, 30.35], [5.12, 2.45, 30.35], [1.98, 10.38, 48.49], [4.0, 7.9, 48.5], [2.01, 7.52, 48.35], [3.97, 9.99, 48.35], [0.97, 7.97, 46.83], [5.0, 5.5, 46.83], [0.83, 9.88, 46.87], [5.15, 7.4, 46.87], [1.94, 10.39, 45.18], [4.03, 7.91, 45.18], [1.89, 7.6, 45.15], [4.08, 10.08, 45.15], [0.94, 8.01, 43.53], [5.03, 5.54, 43.53], [0.83, 9.89, 43.53], [5.14, 7.43, 43.53], [1.94, 10.4, 41.88], [4.03, 7.92, 41.88], [1.89, 7.6, 41.88], [4.08, 10.1, 41.88], [0.94, 8.01, 40.23], [5.03, 5.54, 40.23], [0.83, 9.89, 40.23], [5.14, 7.43, 40.23], [1.94, 10.4, 38.57], [4.03, 7.92, 38.58], [1.89, 7.6, 38.57], [4.08, 10.1, 38.58], [0.94, 8.01, 36.92], [5.03, 5.54, 36.92], [0.83, 9.89, 36.92], [5.14, 7.43, 36.92], [1.94, 10.4, 35.27], [4.03, 7.92, 35.27], [1.89, 7.6, 35.27], [4.08, 10.1, 35.27], [0.93, 8.02, 33.66], [5.04, 5.55, 33.67], [0.83, 9.91, 33.62], [5.13, 7.44, 33.62], [1.95, 10.42, 31.95], [3.98, 7.96, 31.95], [1.87, 7.58, 32.03], [4.07, 10.12, 31.99], [0.75, 8.1, 30.64], [5.27, 5.65, 30.72], [0.87, 9.86, 30.33], [5.12, 7.39, 30.41]], "largest_force_eV_per_A": 0.027}, "run_times": ["structure search with the learned potential PET-MAD and D3 (214 atoms): 501 s on 16 vCPUs (AMD EPYC).", "r²SCAN+rVV10 potentials and edges of a bulk crystal in our DFT code, 2 runs (8 to 14 atoms): 4 to 22 s each on 16 vCPUs (AMD EPYC).", "HSE06 band edges of a bulk crystal in our DFT code, 2 runs (8 to 14 atoms): 5 to 25 s each on 16 vCPUs (AMD EPYC).", "r²SCAN+rVV10 relaxation of a slab in our DFT code, 5 runs (70 to 214 atoms): 96 to 2,427 s each on 16 vCPUs (AMD EPYC, Intel Xeon).", "r²SCAN+rVV10 single point of a slab in our DFT code, 5 runs (70 to 214 atoms): 73 to 1,094 s each on 16 vCPUs (Intel Xeon)."]}